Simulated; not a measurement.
{"material": "Fm-3m Cu(111) on Fm-3m CeO₂(111)", "family": "metals on semiconductors and insulators", "design": {"substrate": "CeO2", "film": "Cu", "fit": 1}, "method": "One abrupt interface between two stoichiometric slabs in vacuum, at 0 K, with the film strained to the substrate. Indices are on the axes of each space group's standard setting. Each crystal was relaxed beforehand in r²SCAN+rVV10 in VASP. The learned potential PET-MAD ranked its faces and endings, and with D3 chose the arrangement, and but for magnetic metals and some other magnets set the film's thinning and inner displacements and each slab's far face, which DFT holds as they are. r²SCAN+rVV10 in our DFT code (PAW, 480 eV, dipole correction) relaxed up to 6 Å on each side of the interface, and the same atoms of each slab alone, for up to three pairs of endings. The values are those of the pair with the highest work of separation less the cost of its two cuts, which is the potential's less what the bare slabs gain in DFT. Band edges are those of the unstrained bulk crystals in HSE06, plus any spin–orbit shift from r²SCAN in VASP, lined up by the atoms' potentials in each slab's middle, and followed to the interface along any field there.", "check_against_measurements": {"summary": "The barriers were compared with published measurements on 249 pairs, whatever face was measured and with a pair's two barriers related by its measured gap, and were 0.45 eV off for electrons and 0.53 for holes (root mean square), with the largest misses on wide gaps. Their differences between two substrates under one metal beat predicting none, though for electrons only narrowly without the gaps of over 5 eV, but those between two metals on one substrate didn't: they were 0.44 eV off against 0.38, though 70% of those measured at 0.2 eV or more had the right sign. The works were compared with those of 62 pairs, mostly from liquid drops on ceramics or glass and then raised by 28% (the median by which the solid metals' calculated surface energies exceed their liquids' measured surface tensions), and were 0.76 J/m² too high on average, most of all on nitrides, SiC and diamond, and their differences were worse than predicting none (1.04 against 0.54 J/m²). The dipole is unchecked. Where two metals' barriers were calculated to differ by 0.65 eV or more, the measured difference was typically a third of that, so a ranking of metals is the calculation's, and may not hold in real contacts. The 25 electron barriers that were calculated at 0.6 eV or less, with 1.5 eV or more for holes, were 0.5 eV too low on average. About a fifth of the library was added after this comparison: most of its magnets, ordered alloys and semimetals, every crystal of over 24 atoms, and those with Pr, Nd or a noble gas. Eleven electron barriers with those metals, seven of them Cr's, were then 0.77 eV off, or 0.43 without Cr on BN, which was 2.2 eV too low. Three more were stopped unfinished.", "properties": {"electron barrier": {"bar": "missed, with an error in a change of substrate of 0.63 eV, against a bar of 0.40 and 1.31 for predicting no change", "least_change_taken_as_resolved": "0.65 eV"}, "hole barrier": {"bar": "missed, with an error in a change of substrate of 0.80 eV, against a bar of 0.40 and 1.71 for predicting no change", "least_change_taken_as_resolved": "0.8 eV"}}, "failed": {"a barrier's change between two metals on one substrate": "an error of 0.44 eV, against a bar of 0.40 and 0.38 for predicting no change", "work of separation": "an error in a change of 1.04 J/m², against a bar of 0.45 and 0.54 for predicting no change"}}, "warnings": ["Nothing tests how far the two crystals would react in time, or whether this interface could be grown. Other faces, endings or oxygen contents can give very different values."], "caution": "Some of these results are doubtful; see the notes after them.", "substrate": {"formula": "CeO2", "space_group": "Fm-3m", "lattice_lengths_A": [5.422, 5.422, 5.422], "face": "(111)", "cells_in_the_ending": 1, "outer_planes_before_relaxing": "O, Ce at 0.8 Å, O at 1.6 Å", "on_the_relaxed_bare_face": "each element's outermost atom lies at a depth of 0.0 Å for O and 0.8 Å for Ce", "hse06_gap_eV": 3.48, "r2scan_rvv10_gap_without_spin_orbit_coupling_eV": 2.23, "spin_orbit_coupling_included": true, "bare_ionisation_energy_eV": 7.22, "bare_electron_affinity_eV": 3.74}, "film": {"formula": "Cu", "space_group": "Fm-3m", "lattice_lengths_A": [3.569, 3.569, 3.569], "face": "(111)", "cells_in_the_ending": 1, "outer_planes_before_relaxing": "Cu, Cu at 2.1 Å", "note": "The lattice lengths are the unstrained crystal's, and the bare levels the strained film's.", "bare_work_function_eV": 4.94}, "fit": "7 cells of Cu(111) on 3 of CeO₂(111), with [2-31] along [1-21], in 38.2 Å² and 96 atoms; the film is strained by −0.5% and −0.5% in the plane and +0.3% along its normal", "values": {"electron_barrier_eV": 0.76, "hole_barrier_eV": 2.71, "work_of_separation_J_per_m2": 1.26, "shortest_distance_across_A": 1.98, "interface_dipole_eV": 0.44}, "standard_errors": {"electron_barrier_eV": 0.2, "hole_barrier_eV": 0.2, "interface_dipole_eV": 0.2}, "definitions": {"electron_barrier_eV": "The substrate's conduction edge less the Fermi level.", "hole_barrier_eV": "The Fermi level less the substrate's valence edge.", "work_of_separation_J_per_m2": "The energy to part the interface into two relaxed slabs, with the film still strained.", "shortest_distance_across_A": "The shortest distance between an atom of the substrate and one of the film.", "interface_dipole_eV": "How far joining raises the film's levels against the substrate's, from where a common vacuum level puts them.", "standard_errors": "Rough allowances for tied endings, a field in a slab, charge in r²SCAN's bands or a semimetal's gap on the k-mesh. They aren't statistical, and leave out the method's own error."}, "search": ["the learned potential PET-MAD, with D3's dispersion, relaxed 32 placings, and has a work of separation of 1.74 J/m² for this one", "CeO₂ ends, before relaxing and in one cell of its face, in O, Ce at 0.8 Å, O at 1.6 Å"], "other_endings": [], "bonding": "shortest distance across 1.98 Å (Cu–O, the film's atom first); contacts within 1.17 times their covalent radii and 0.7 Å of both atoms' shortest: Cu–O 10.5 per nm² at 1.98–2.14 Å, Cu–Ce 7.9 per nm² at 3.09–3.44 Å", "structure": {"cell_A": [[0.0, 6.641, 0.0], [-5.751, -3.32, 0.0], [0.0, 0.0, 43.2]], "symbols": "O Ce O O Ce O O Ce O O Ce O O Ce O O Ce O O Ce O O Ce O O Ce O O Ce O O Ce O O Ce O O Ce O O Ce O O Ce O O Ce O O Ce O O Ce O Cu Cu Cu Cu Cu Cu Cu Cu Cu Cu Cu Cu Cu Cu Cu Cu Cu Cu Cu Cu Cu Cu Cu Cu Cu Cu Cu Cu Cu Cu Cu Cu Cu Cu Cu Cu Cu Cu Cu Cu Cu Cu", "substrate_atoms": 54, "positions_from_the_learned_potential_A": [[-3.83, 0.0, 6.91], [-1.92, 1.11, 7.66], [-3.83, 2.21, 8.46], [-1.92, 1.11, 9.98], [-3.84, 2.22, 10.78], [-3.83, -0.0, 11.55], [-3.83, 2.21, 13.12], [-3.83, 0.0, 13.9], [-1.92, 1.11, 14.68], [-3.83, 0.0, 16.25], [-1.92, 1.11, 17.03], [-3.83, 2.21, 17.81], [-1.92, 1.11, 19.39], [-3.83, 2.22, 20.14], [-3.82, -0.01, 20.97], [-3.87, 2.2, 22.54], [-3.82, -0.01, 23.22], [-1.95, 1.08, 24.13], [-5.75, 3.32, 6.91], [-3.83, 4.43, 7.66], [-5.75, -1.11, 8.46], [-3.83, -2.21, 9.98], [-0.0, 2.22, 10.78], [-5.75, 3.32, 11.55], [0.0, 2.21, 13.12], [-0.0, 0.0, 13.9], [-3.83, 4.43, 14.68], [-0.0, 0.0, 16.25], [-3.83, -2.21, 17.03], [0.0, 2.21, 17.81], [-3.83, 4.43, 19.39], [-0.01, 2.22, 20.13], [-5.75, -3.3, 20.98], [-0.01, 2.25, 22.55], [-0.0, 0.01, 23.24], [-3.81, 4.43, 24.12], [-1.91, 3.32, 6.91], [-5.75, 1.11, 7.66], [-1.92, 5.54, 8.46], [-5.75, 1.11, 9.98], [-1.92, -1.1, 10.78], [-1.92, 3.32, 11.55], [-1.92, 5.53, 13.12], [-1.92, 3.32, 13.9], [-5.75, 1.11, 14.68], [-1.92, 3.32, 16.25], [0.0, 4.43, 17.03], [-1.92, 5.53, 17.81], [-0.0, 4.43, 19.41], [-1.92, 5.53, 20.13], [-1.93, 3.31, 20.98], [-1.88, 5.52, 22.53], [-1.93, 3.31, 23.26], [-0.02, 4.47, 24.36], [-4.46, 4.02, 36.29], [-5.56, 3.07, 34.25], [-0.09, 1.17, 32.21], [-4.48, 4.03, 30.17], [-5.58, 3.05, 28.14], [-0.11, 1.16, 26.19], [-2.0, 4.49, 36.29], [-3.09, 3.54, 34.25], [-3.38, -1.68, 32.21], [-2.01, 4.5, 30.17], [-3.13, 3.56, 28.17], [-3.42, -1.7, 25.98], [-2.82, 2.12, 36.29], [-3.91, 1.17, 34.25], [-4.2, 2.59, 32.21], [-2.83, 2.12, 30.18], [-3.89, 1.15, 28.09], [-4.18, 2.6, 26.16], [-5.28, 1.65, 36.29], [-0.63, 4.02, 34.25], [-0.91, 5.44, 32.21], [-5.28, 1.64, 30.18], [-0.62, 4.02, 28.18], [-0.9, 5.39, 26.03], [-0.35, 2.59, 36.29], [-1.45, 1.65, 34.25], [-1.73, 3.07, 32.21], [-0.36, 2.59, 30.18], [-1.46, 1.62, 28.2], [-1.75, 3.06, 26.28], [-1.18, 0.22, 36.29], [-2.27, -0.73, 34.25], [-2.55, 0.7, 32.21], [-1.19, 0.2, 30.17], [-2.28, -0.74, 28.01], [-2.51, 0.71, 25.99], [-3.64, -0.25, 36.29], [-4.74, -1.2, 34.25], [-5.02, 0.22, 32.21], [-3.64, -0.26, 30.15], [-4.74, -1.18, 28.1], [-5.05, 0.23, 26.05]], "relaxed_positions_A": [[-3.83, 0.0, 6.91], [-1.92, 1.11, 7.66], [-3.83, 2.21, 8.46], [-1.92, 1.11, 9.98], [-3.84, 2.22, 10.78], [-3.83, -0.0, 11.55], [-3.83, 2.21, 13.12], [-3.83, 0.0, 13.9], [-1.92, 1.11, 14.68], [-3.83, 0.0, 16.25], [-1.92, 1.11, 17.03], [-3.83, 2.21, 17.81], [-1.92, 1.11, 19.39], [-3.83, 2.22, 20.15], [-3.83, -0.0, 20.97], [-3.87, 2.21, 22.54], [-3.83, -0.0, 23.23], [-1.95, 1.08, 24.14], [-5.75, 3.32, 6.91], [-3.83, 4.43, 7.66], [-5.75, -1.11, 8.46], [-3.83, -2.21, 9.98], [-0.0, 2.22, 10.78], [-5.75, 3.32, 11.55], [0.0, 2.21, 13.12], [0.0, 0.0, 13.9], [-3.83, 4.43, 14.68], [0.0, 0.0, 16.25], [-3.83, -2.21, 17.03], [0.0, 2.21, 17.81], [-3.84, 4.43, 19.39], [-0.01, 2.22, 20.15], [-5.75, -3.3, 20.98], [-0.02, 2.25, 22.55], [-0.01, 0.02, 23.25], [-3.82, 4.45, 24.12], [-1.91, 3.32, 6.91], [-5.75, 1.11, 7.66], [-1.92, 5.54, 8.46], [-5.75, 1.11, 9.98], [-1.92, -1.1, 10.78], [-1.92, 3.32, 11.55], [-1.92, 5.53, 13.12], [-1.92, 3.32, 13.9], [-5.75, 1.11, 14.68], [-1.92, 3.32, 16.25], [0.0, 4.43, 17.03], [-1.92, 5.53, 17.81], [-0.0, 4.43, 19.4], [-1.92, 5.53, 20.14], [-1.93, 3.31, 20.99], [-1.89, 5.52, 22.53], [-1.93, 3.32, 23.28], [-0.02, 4.47, 24.34], [-4.45, 4.02, 36.39], [-5.54, 3.07, 34.35], [-0.07, 1.17, 32.31], [-4.47, 4.02, 30.25], [-5.58, 3.04, 28.2], [-0.12, 1.15, 26.25], [-1.98, 4.49, 36.39], [-3.08, 3.55, 34.35], [-3.36, -1.67, 32.31], [-1.99, 4.49, 30.25], [-3.13, 3.56, 28.24], [-3.42, -1.71, 26.01], [-2.8, 2.12, 36.39], [-3.9, 1.17, 34.35], [-4.18, 2.6, 32.31], [-2.82, 2.12, 30.26], [-3.89, 1.15, 28.15], [-4.2, 2.6, 26.22], [-5.27, 1.65, 36.39], [-0.61, 4.02, 34.35], [-0.89, 5.44, 32.31], [-5.26, 1.64, 30.25], [-0.62, 4.01, 28.24], [-0.89, 5.38, 26.07], [-0.34, 2.6, 36.39], [-1.43, 1.65, 34.35], [-1.71, 3.07, 32.31], [-0.34, 2.59, 30.26], [-1.47, 1.61, 28.26], [-1.75, 3.05, 26.35], [-1.16, 0.23, 36.39], [-2.25, -0.72, 34.35], [-2.54, 0.7, 32.31], [-1.18, 0.2, 30.25], [-2.28, -0.75, 28.06], [-2.52, 0.72, 26.02], [-3.62, -0.25, 36.39], [-4.72, -1.2, 34.35], [-5.0, 0.22, 32.31], [-3.62, -0.26, 30.22], [-4.74, -1.19, 28.16], [-5.05, 0.22, 26.1]], "largest_force_eV_per_A": 0.017}, "notes_on_the_results": {"known_limit": "Against measurements of liquid metals on crystals with a gap, this method's works of separation did worse than predicting no change. They are those of ideal, clean faces, and can be many times the measured ones, above all on diamond, SiC and nitrides. ", "warnings": ["The Fermi level has reached r²SCAN's own conduction band, whose carriers hold it back, so the barriers are less sure. The edges are read just behind the relaxed atoms."]}, "run_times": ["structure search with the learned potential PET-MAD and D3 (96 atoms): 91 s on 16 vCPUs (Intel Xeon).", "r²SCAN+rVV10 potentials and edges of a bulk crystal in our DFT code (3 atoms): 14 s on 16 vCPUs (AMD EPYC).", "HSE06 band edges of a bulk crystal in our DFT code (3 atoms): 74 s on 16 vCPUs (AMD EPYC).", "r²SCAN+rVV10 relaxation of a slab in our DFT code, 2 runs (54 to 96 atoms): 330 to 3,687 s each on 16 vCPUs (AMD EPYC).", "r²SCAN+rVV10 single point of a slab in our DFT code, 2 runs (54 to 96 atoms): 281 to 4,693 s each on 16 vCPUs (AMD EPYC).", "r²SCAN+rVV10 relaxation of a slab in our DFT code (42 atoms): 49 s on 16 vCPUs (AMD EPYC).", "r²SCAN+rVV10 single point of a slab in our DFT code (42 atoms): 69 s on 16 vCPUs (AMD EPYC)."]}